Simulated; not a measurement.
{"subject": "Diffusion of the Al vacancy along the coincidence interface of Al3Sc(111) with Si-terminated 3C-SiC(111)", "series": ["Vacancies, alone or with a guest, diffusing along the coincidence interface of Al3Sc(111) with Si-terminated 3C-SiC(111), in which the moving element changes", "Diffusion of the Al vacancy along interfaces of Al3Sc (L12), in which the liner or cap changes"], "method": "Plane-wave PAW r²SCAN, at a cutoff of 390 eV, with no spin–orbit coupling, zero-point energy, tunnelling or entropy. The periodic cell has 200 sites and one defect, 11.6 Å from its images. Its size is fixed, as are the atoms at its second interface, 14.0 Å away through the Al3Sc and 10.4 Å on the other side. The perfect crystal's cell has 108 sites, and meshes that are about as dense. A learned potential proposed the defect's forms and the hops between them, some of several atoms at once, from 4.5 Å into the Al3Sc, where heights are negative, to 1.0 Å beyond the interface. An optimiser of ours then relaxed on r²SCAN's forces the forms that might be lowest, and the forms and saddles of the lowest routes, aiming at 0.03 eV/Å, on 4 k-points and with a Gaussian smearing of 0.25 eV. Those runs had no spin. Hops in which atoms pass from site to site in a ring round the cell, or that take an antisite about half its width from the rest of the defect, were left out. Each relaxed hop was traced from end to end, in steps that move no atom by more than about 1 Å, so a short one may have no points but its ends and its top. No frequencies were calculated. Each energy is a single point on 20 k-points, with a search for lower electronic states, extrapolated from a smearing of 0.15 eV. There the program solves a few k-points and interpolates to the rest, and the search's trials take a coarser mesh. The other methods are such single points on r²SCAN's deciding structures, on 20 k-points, scaled to their own volume of Al3Sc: PBEsol (390 eV, lengths × 0.9961) and RPBE (390 eV, lengths × 1.0128). Lengths, charges and moments are r²SCAN's. A route is a chain of hops that carries the defect on without end, at least partly along the named direction, and its migration barrier is its highest point over that defect's lowest form. Either element could hop into the vacancy, making antisites near it (up to three in the search's starts), so the defect is any such group that lacks one Al atom, and it travels whole. Routes that need a second vacancy are left out. The clean interface has the crystal's composition, and a strongly bound defect may mean that a real one doesn't. Each migration barrier counts from the lowest state in its own cell, so where the interface binds the mover it can have a higher one than the crystal and still carry more.", "known_errors": "In random cases without a gap, a second search, twice as hard and on another potential, changed the easiest direction's value by 0.03 eV on average (2% of the mean value), and by over 0.1 eV in 4 of 32, and the other direction's by 0.02 eV on average (1% of the mean value), and by over 0.1 eV in 3 of 32. In tests, mostly of metals' grain boundaries, a new search in a cell of about twice the area changed the easiest direction's value by 0.15 eV on average (8% of the mean value), and by over 0.1 eV in 7 of 12, and the other direction's by 0.13 eV on average (6% of the mean value), and by over 0.1 eV in 3 of 11. One ordered boundary or interface at 0 K isn't a real one, which is more disordered and has many routes. ", "lab_check": "This sort missed its lab check, of activation energies along wires' interfaces. Differences between liners or caps were off by 0.39 eV, or 128% of their measured size. Real liners and caps are often amorphous, and ours are crystals.", "clean_interface": {"method": "r²SCAN", "surface_cells_of_wire_and_partner": [4, 13], "angle_between_their_shortest_lattice_vectors_deg": 13.9, "wire_strain_percent": 0, "partner_principal_strains_percent": [4.1, 4.1], "wire_thickness_A": 14.0, "partner_thickness_A": 10.4, "wire_atoms_in_a_full_layer": 16, "wire_atoms_added_at_the_interface": 0, "wires_outer_layers": [{"atoms": 16, "spacing_from_the_partners_first_layer_A": 2.46}], "pairs_across_the_interface": {"Al-C": {"shortest_A": 3.12}, "Al-Si": {"shortest_A": 2.53, "within_2.78_A": {"pairs_per_nm2": 7.8, "mean_A": 2.61}}, "Sc-C": {"shortest_A": 3.06}, "Sc-Si": {"shortest_A": 2.69, "within_3.37_A": {"pairs_per_nm2": 6.1, "mean_A": 2.88}}}, "work_of_separation_J_m2": 2.43, "work_of_parting_one_layer_within_the_wire_J_m2": 2.27, "found_by": "learned potentials' searches over translations and the number of the wire's formula units, with the lowest forms relaxed in r²SCAN. The orientation and termination were chosen, and the interface was kept sharp."}, "in_the_perfect_crystal": [{"defect": "the Al vacancy", "searched": {"PET-MAD": {"starts": 78, "forms": 46, "paths": 24}, "r²SCAN": {"forms": 7, "paths": 1}}, "forms": [{"form": "A", "emptiest_Al_site_before_it_was_emptied": {"neighbours_A": {"Sc": [2.89, 2.89, 2.89, 2.89], "Al": [2.89, 2.89, 2.89, 2.89, 2.89, 2.89, 2.89, 2.89]}, "next_atom_beyond_those_A": 4.09, "Voronoi_volume_A3": 17.1}, "nearest_atom_to_that_site_now_A": 2.86, "over_the_lowest_form_eV": {"r²SCAN": 0.0}}, {"form": "B", "antisites": ["Sc on Al, 2.9 Å from the empty site"], "element_of_the_empty_site": "Sc", "emptiest_Sc_site_before_it_was_emptied": {"neighbours_A": {"Al": [2.89, 2.89, 2.89, 2.89, 2.89, 2.89, 2.89, 2.89, 2.89, 2.89, 2.89, 2.89]}, "next_atom_beyond_those_A": 4.09, "Voronoi_volume_A3": 17.1}, "nearest_atom_to_that_site_now_A": 2.6, "over_the_lowest_form_eV": {"r²SCAN": 1.49}}, {"form": "C", "antisites": ["Sc on Al, 5.0 Å from the empty site"], "element_of_the_empty_site": "Sc", "emptiest_Sc_site_before_it_was_emptied": {"neighbours_A": {"Al": [2.89, 2.89, 2.89, 2.89, 2.89, 2.89, 2.89, 2.89, 2.89, 2.89, 2.89, 2.89]}, "next_atom_beyond_those_A": 4.09, "Voronoi_volume_A3": 17.1}, "nearest_atom_to_that_site_now_A": 2.8, "over_the_lowest_form_eV": {"r²SCAN": 1.73}}, {"form": "D", "antisites": ["Al on Sc, 2.9 Å from the empty site", "Sc on Al, 5.8 Å from the empty site"], "element_of_the_empty_site": "Al", "emptiest_Al_site_before_it_was_emptied": {"neighbours_A": {"Sc": [2.89, 2.89, 2.89, 2.89], "Al": [2.89, 2.89, 2.89, 2.89, 2.89, 2.89, 2.89, 2.89]}, "next_atom_beyond_those_A": 4.09, "Voronoi_volume_A3": 17.1}, "nearest_atom_to_that_site_now_A": 2.59, "over_the_lowest_form_eV": {"r²SCAN": 2.68}}, {"form": "E", "antisites": ["Al on Sc, 2.9 Å from the empty site", "Sc on Al, 2.9 Å from the empty site"], "element_of_the_empty_site": "Al", "emptiest_Al_site_before_it_was_emptied": {"neighbours_A": {"Sc": [2.89, 2.89, 2.89, 2.89], "Al": [2.89, 2.89, 2.89, 2.89, 2.89, 2.89, 2.89, 2.89]}, "next_atom_beyond_those_A": 4.09, "Voronoi_volume_A3": 17.1}, "nearest_atom_to_that_site_now_A": 2.3, "over_the_lowest_form_eV": {"r²SCAN": 2.73}}, {"form": "F", "antisites": ["Al on Sc, 2.9 Å from the empty site", "Sc on Al, 4.1 Å from the empty site"], "element_of_the_empty_site": "Al", "emptiest_Al_site_before_it_was_emptied": {"neighbours_A": {"Sc": [2.89, 2.89, 2.89, 2.89], "Al": [2.89, 2.89, 2.89, 2.89, 2.89, 2.89, 2.89, 2.89]}, "next_atom_beyond_those_A": 4.09, "Voronoi_volume_A3": 17.1}, "nearest_atom_to_that_site_now_A": 2.45, "over_the_lowest_form_eV": {"r²SCAN": 2.78}}, {"form": "G", "antisites": ["Al on Sc, 2.9 Å from the empty site", "Sc on Al, 5.0 Å from the empty site"], "element_of_the_empty_site": "Al", "emptiest_Al_site_before_it_was_emptied": {"neighbours_A": {"Sc": [2.89, 2.89, 2.89, 2.89], "Al": [2.89, 2.89, 2.89, 2.89, 2.89, 2.89, 2.89, 2.89]}, "next_atom_beyond_those_A": 4.09, "Voronoi_volume_A3": 17.1}, "nearest_atom_to_that_site_now_A": 2.51, "over_the_lowest_form_eV": {"r²SCAN": 2.91}}], "main_hops": [{"hop": 1, "between_forms": ["A", "A"], "atoms_that_move_A": [["Al", 2.83]], "Al_at_the_top": {"neighbours_A": {"Al": [2.54, 2.54, 2.95, 2.95], "Sc": [2.77, 2.77]}, "next_atom_beyond_those_A": 3.44, "Voronoi_volume_A3": 21.6, "Bader_charge_e": -0.72}, "top_over_its_two_ends_eV": {"r²SCAN": [1.05, 1.05]}, "top_over_the_lowest_form_eV": {"r²SCAN": 1.05}}], "lowest_route_in_any_direction": {"hops_in_a_repeat": 2, "repeat_A": 4.09, "highest_hop": 1, "migration_barrier_eV": {"r²SCAN": 1.05, "PBEsol": 0.99, "RPBE": 0.91}}}], "at_the_interface": [{"defect": "the Al vacancy", "searched": {"PET-MAD": {"starts": 790, "forms": 258, "paths": 132}, "r²SCAN": {"forms": 8, "paths": 4, "further_tops_looked_at": 4}}, "forms": [{"form": "A", "antisites": ["Sc on Al, 3.0 Å from the empty site"], "element_of_the_empty_site": "Sc", "emptiest_Sc_site_before_it_was_emptied": {"height_A": -1.17, "neighbours_A": {"Al": [2.82, 2.83, 2.87, 2.9, 2.93, 2.94, 2.94, 2.97, 3.0], "Si": [2.89, 2.93], "C": [3.06]}, "next_atom_beyond_those_A": 3.59, "Voronoi_volume_A3": 17.9}, "nearest_atom_to_that_site_now_A": 2.63, "over_the_lowest_form_eV": {"r²SCAN": 0.0}}, {"form": "B", "emptiest_Al_site_before_it_was_emptied": {"height_A": -1.22, "neighbours_A": {"Si": [2.79, 3.24, 3.29], "Al": [2.8, 2.86, 2.86, 2.87, 2.89, 3.05], "Sc": [2.82, 2.95, 2.97], "C": [3.12]}, "next_atom_beyond_those_A": 4.07, "Voronoi_volume_A3": 17.8}, "nearest_atom_to_that_site_now_A": 2.61, "over_the_lowest_form_eV": {"r²SCAN": 0.09}}, {"form": "C", "antisites": ["Al on Sc, 5.7 Å from the empty site", "Sc on Al, 3.0 Å from the empty site", "Sc on Al, 5.0 Å from the empty site"], "element_of_the_empty_site": "Sc", "emptiest_Sc_site_before_it_was_emptied": {"height_A": -1.17, "neighbours_A": {"Al": [2.82, 2.83, 2.87, 2.9, 2.93, 2.94, 2.94, 2.97, 3.0], "Si": [2.89, 2.93], "C": [3.06]}, "next_atom_beyond_those_A": 3.59, "Voronoi_volume_A3": 17.9}, "nearest_atom_to_that_site_now_A": 2.64, "over_the_lowest_form_eV": {"r²SCAN": 0.24}}, {"form": "D", "emptiest_Al_site_before_it_was_emptied": {"height_A": -1.23, "neighbours_A": {"Si": [2.73], "Sc": [2.83, 2.93, 2.94], "Al": [2.83, 2.86, 2.9, 2.9, 2.92, 2.96]}, "next_atom_beyond_those_A": 3.31, "Voronoi_volume_A3": 17.9}, "nearest_atom_to_that_site_now_A": 2.65, "over_the_lowest_form_eV": {"r²SCAN": 0.34}}, {"form": "E", "atoms_between_sites": ["Sc"], "element_of_the_empty_site": "Sc", "emptiest_Sc_site_before_it_was_emptied": {"height_A": -1.49, "neighbours_A": {"Si": [2.69], "Al": [2.76, 2.76, 2.76, 2.83, 2.83, 2.83, 2.9, 2.9, 2.9]}, "next_atom_beyond_those_A": 3.87, "Voronoi_volume_A3": 17.0}, "nearest_atom_to_that_site_now_A": 1.94, "host_atoms_well_off_their_sites": 1, "over_the_lowest_form_eV": {"r²SCAN": 0.55}}, {"form": "F", "emptiest_Al_site_before_it_was_emptied": {"height_A": -1.26, "neighbours_A": {"Si": [2.58], "Sc": [2.83, 2.87, 2.95], "Al": [2.85, 2.86, 2.86, 2.87, 2.89, 3.05]}, "next_atom_beyond_those_A": 3.39, "Voronoi_volume_A3": 17.7}, "nearest_atom_to_that_site_now_A": 2.54, "over_the_lowest_form_eV": {"r²SCAN": 0.58}}, {"form": "G", "antisites": ["Al on Sc, 2.8 Å from the empty site", "Sc on Al, 5.2 Å from the empty site"], "element_of_the_empty_site": "Al", "emptiest_Al_site_before_it_was_emptied": {"height_A": -1.26, "neighbours_A": {"Si": [2.58], "Sc": [2.83, 2.87, 2.95], "Al": [2.85, 2.86, 2.86, 2.87, 2.89, 3.05]}, "next_atom_beyond_those_A": 3.39, "Voronoi_volume_A3": 17.7}, "nearest_atom_to_that_site_now_A": 2.5, "over_the_lowest_form_eV": {"r²SCAN": 0.67}}], "main_hops": [{"hop": 1, "between_forms": ["B", "B"], "atoms_that_move_A": [["Al", 2.53]], "Al_at_the_top": {"height_A": -1.31, "neighbours_A": {"Al": [2.56, 2.6, 2.95, 3.09], "Si": [2.7], "Sc": [2.79]}, "next_atom_beyond_those_A": 3.38, "Voronoi_volume_A3": 22.2, "Bader_charge_e": -0.09}, "top_over_its_two_ends_eV": {"r²SCAN": [0.63, 0.63]}, "top_over_the_lowest_form_eV": {"r²SCAN": 0.72}}, {"hop": 2, "between_forms": ["D", "F"], "atoms_that_move_A": [["Al", 2.75]], "Al_at_the_top": {"height_A": -1.35, "neighbours_A": {"Al": [2.54, 2.65, 2.9, 3.07], "Si": [2.63], "Sc": [2.86]}, "next_atom_beyond_those_A": 3.37, "Voronoi_volume_A3": 21.8}, "top_over_its_two_ends_eV": {"r²SCAN": [0.53, 0.29]}, "top_over_the_lowest_form_eV": {"r²SCAN": 0.87}}, {"hop": 3, "between_forms": ["D", "D"], "atoms_that_move_A": [["Al", 2.58]], "Al_at_the_top": {"height_A": -1.14, "neighbours_A": {"Si": [2.57], "Al": [2.6], "Sc": [2.72, 2.74]}, "next_atom_beyond_those_A": 3.14, "Voronoi_volume_A3": 22.4, "Bader_charge_e": 0.05}, "top_over_its_two_ends_eV": {"r²SCAN": [0.79, 0.79]}, "top_over_the_lowest_form_eV": {"r²SCAN": 1.13}}, {"hop": 4, "between_forms": ["B", "F"], "atoms_that_move_A": [["Al", 3.38]], "Al_at_the_top": {"height_A": -0.98, "neighbours_A": {"Al": [2.48], "Si": [2.61, 3.02, 3.05], "Sc": [2.68, 2.77]}, "next_atom_beyond_those_A": 3.24, "Voronoi_volume_A3": 21.7}, "top_over_its_two_ends_eV": {"r²SCAN": [1.28, 0.79]}, "top_over_the_lowest_form_eV": {"r²SCAN": 1.37}}], "lowest_route_along_[10-1]": {"hops_in_a_repeat": 6, "repeat_A": {"[10-1]": 11.56, "[-12-1]": 0.0}, "highest_hop": 4, "migration_barrier_eV": {"r²SCAN": 1.37, "PBEsol": 1.19, "RPBE": 1.2}}, "lowest_route_along_[-12-1]": {"hops_in_a_repeat": 6, "repeat_A": {"[10-1]": 5.78, "[-12-1]": 10.01}, "highest_hop": 4, "migration_barrier_eV": {"r²SCAN": 1.37, "PBEsol": 1.19, "RPBE": 1.2}}}], "result": {"in the perfect crystal": {"migration_barrier_eV": {"r²SCAN": 1.05, "PBEsol": 0.99, "RPBE": 0.91}}, "along [10-1]": {"migration_barrier_eV": {"r²SCAN": 1.37, "PBEsol": 1.19, "RPBE": 1.2}}, "along [-12-1]": {"migration_barrier_eV": {"r²SCAN": 1.37, "PBEsol": 1.19, "RPBE": 1.2}}, "segregation_energy_eV_negative_if_bound": {"r²SCAN": -0.77, "PBEsol": -0.62, "RPBE": -0.58}, "easiest_top_over_the_lowest_state_in_the_perfect_crystal_eV": {"r²SCAN": 0.6, "PBEsol": 0.58, "RPBE": 0.62}, "easiest_direction_less_the_perfect_crystal_eV": {"r²SCAN": 0.31, "PBEsol": 0.21, "RPBE": 0.29}, "agreement": "The methods agree on the sign. In r²SCAN, PBEsol and RPBE the migration barrier is higher along the interface. They span 0.10 eV, or 32% of the largest.", "with_the_segregation_energy_counted": {"about": "That difference plus the segregation energy is the change in the activation energy of the flux that this defect carries, while it's dilute and in equilibrium with the perfect crystal. A strongly bound one soon fills its sites, and then gains less. Another defect may carry more.", "easiest_direction_less_the_perfect_crystal_eV": {"r²SCAN": -0.46, "PBEsol": -0.41, "RPBE": -0.28}, "agreement": "The methods agree on the sign. In r²SCAN, PBEsol and RPBE that flux has a lower activation energy along the interface. They span 0.18 eV, or 39% of the largest."}, "log10_rates": {"about": "The common logarithm of (kT/h) exp(−E/kT), per second, with that migration barrier as E. The prefactor is assumed, and entropies and correlation are left out, so it may be off by a few powers of ten. It's for a defect that is already there.", "at_100_C": {"easiest direction": {"r²SCAN": -5.6, "PBEsol": -3.2, "RPBE": -3.3, "spread": 2.4}, "perfect crystal": {"r²SCAN": -1.3, "PBEsol": -0.5, "RPBE": 0.6, "spread": 1.9}}, "at_400_C": {"easiest direction": {"r²SCAN": 2.9, "PBEsol": 4.2, "RPBE": 4.2, "spread": 1.3}, "perfect crystal": {"r²SCAN": 5.3, "PBEsol": 5.7, "RPBE": 6.3, "spread": 1.0}}}}, "structures": {"of": "the Al vacancy, at the interface, relaxed in r²SCAN", "cell_A": [[11.5584, 0.0, 0.0], [-5.7792, 10.0099, 0.0], [-5.7792, 3.3366, 24.418]], "interface_at_z_A": 12.21, "symbols": "Sc Sc Sc Sc Si Si Si Si Si Si Si Si Si Si Si Si Si C C C C C C C C C C C C C Al Al Al Al Al Al Al Al Al Al Al Al Sc Sc Sc Sc Sc Sc Sc Sc Sc Sc Sc Sc Sc Sc Sc Sc Sc Sc Sc Sc Si Si Si Si Si Si Si Si Si Si Si Si Si C C C C C C C C C C C C C Si Si Si Si Si Si Si Si Si Si Si Si Si C C C C C C C C C C C C C Si Si Si Si Si Si Si Si Si Si Si Si Si C C C C C C C C C C C C C Al Al Al Al Al Al Al Al Al Al Al Al Al Al Al Al Al Al Al Al Al Al Al Al Al Al Al Al Al Al Al Al Al Al Al Al Al Al Al Al Al Al Al Al Al Al Al Al Al Al Al Al Al Al Al Al Al Al Al", "lowest_form_A": [[-5.18, 3.93, 23.54], [-7.92, 8.92, 23.54], [0.69, 4.05, 23.54], [-2.21, 8.97, 23.66], [-7.99, 12.31, 20.99], [-5.74, 10.02, 20.95], [0.93, 3.04, 20.95], [-3.55, 7.73, 20.94], [-2.61, 10.75, 20.94], [4.05, 3.82, 20.98], [-1.35, 5.39, 20.95], [-0.47, 8.43, 20.94], [0.47, 11.5, 20.95], [-4.42, 4.65, 20.95], [1.76, 6.13, 20.98], [2.64, 9.21, 20.95], [-6.66, 6.95, 20.98], [-0.91, 3.6, 21.64], [-4.39, 11.3, 21.52], [2.26, 4.31, 21.63], [-2.21, 8.97, 21.46], [-1.26, 12.03, 21.52], [-6.19, 5.16, 21.63], [-0.03, 6.62, 21.52], [0.9, 9.69, 21.52], [-9.76, 12.78, 21.64], [-3.14, 5.92, 21.52], [3.08, 7.43, 21.63], [-7.51, 10.53, 21.64], [-5.33, 8.26, 21.52], [-3.39, 6.32, 23.55], [-2.06, 3.92, 23.54], [-6.55, 6.26, 23.64], [-6.66, 11.36, 23.54], [-5.06, 8.69, 23.52], [-9.47, 11.63, 23.54], [2.31, 6.57, 23.64], [3.39, 4.07, 23.64], [-0.54, 6.64, 23.52], [-1.02, 11.58, 23.52], [0.68, 9.27, 23.55], [-3.91, 11.32, 23.55], [-2.19, 8.96, 1.5], [0.74, 3.88, 1.47], [3.5, 8.96, 1.47], [6.52, 4.04, 1.47], [0.7, 7.28, 3.84], [3.62, 2.27, 3.84], [6.5, 7.3, 3.86], [9.39, 2.28, 3.83], [3.62, 5.61, 6.28], [0.73, 10.59, 6.26], [-2.18, 5.63, 6.26], [-5.02, 10.62, 6.25], [6.54, 3.85, 8.58], [3.68, 8.96, 8.56], [0.74, 4.01, 8.62], [-2.15, 8.94, 8.57], [-2.07, 2.22, 10.73], [5.34, 4.99, 11.4], [3.77, 2.26, 11.11], [0.67, 7.18, 11.07], [-3.5, 7.68, 13.38], [-1.27, 5.37, 13.43], [-0.46, 8.55, 13.43], [0.85, 3.02, 13.46], [1.81, 6.13, 13.45], [2.62, 9.27, 13.45], [-2.76, 10.71, 13.45], [3.92, 3.83, 13.44], [4.85, 6.98, 13.4], [-5.83, 9.99, 13.43], [0.42, 11.6, 13.43], [-4.36, 4.61, 13.44], [-2.24, 2.32, 13.42], [-2.23, 8.97, 14.08], [0.02, 6.71, 14.0], [0.86, 9.81, 14.08], [2.19, 4.34, 14.09], [3.1, 7.45, 14.07], [-7.59, 10.51, 14.1], [4.37, 2.03, 14.01], [5.32, 5.14, 13.94], [-5.32, 8.19, 14.0], [-4.5, 11.25, 14.09], [7.54, 2.84, 14.1], [-3.06, 5.89, 14.05], [-0.88, 3.59, 14.1], [-3.09, 5.89, 15.95], [-0.89, 3.59, 15.97], [0.01, 6.69, 15.94], [-4.47, 11.27, 15.97], [2.2, 4.36, 15.97], [3.12, 7.45, 15.96], [-2.23, 8.98, 15.96], [-1.37, 12.05, 15.94], [5.33, 5.12, 15.9], [-5.33, 8.19, 15.92], [0.88, 9.78, 15.96], [-4.01, 2.82, 15.96], [-7.56, 10.52, 15.97], [-1.77, 7.18, 16.55], [0.44, 4.89, 16.57], [1.34, 7.96, 16.56], [2.65, 2.56, 16.56], [3.56, 5.64, 16.55], [-7.1, 8.71, 16.56], [-0.9, 10.27, 16.56], [5.75, 3.33, 16.53], [-4.89, 6.39, 16.53], [-4.01, 9.48, 16.55], [2.22, 11.04, 16.58], [-2.67, 4.1, 16.57], [-6.23, 11.81, 16.58], [-2.67, 4.09, 18.46], [-6.23, 11.8, 18.46], [0.44, 4.88, 18.46], [-4.0, 9.49, 18.44], [2.67, 2.56, 18.46], [3.57, 5.64, 18.46], [-1.78, 7.18, 18.44], [-0.88, 10.26, 18.45], [5.77, 3.32, 18.45], [-4.89, 6.4, 18.44], [1.34, 7.95, 18.46], [2.23, 11.03, 18.46], [-7.09, 8.72, 18.45], [-1.35, 5.37, 19.06], [0.88, 3.09, 19.07], [1.79, 6.15, 19.08], [-2.66, 10.78, 19.04], [4.01, 3.84, 19.08], [-6.67, 6.92, 19.07], [-0.43, 8.45, 19.04], [0.46, 11.53, 19.05], [-4.45, 4.59, 19.06], [-3.56, 7.68, 19.03], [2.7, 9.23, 19.06], [-8.0, 12.31, 19.09], [-5.77, 10.02, 19.06], [5.06, 1.47, 1.46], [0.65, 8.97, 1.47], [2.16, 1.41, 1.47], [2.12, 6.41, 1.53], [3.64, 3.96, 1.53], [-0.74, 6.43, 1.46], [-0.72, 1.41, 1.53], [-5.11, 8.97, 1.46], [7.87, 1.46, 1.53], [-3.6, 6.5, 1.47], [-2.16, 4.0, 1.53], [5.01, 6.5, 1.53], [2.14, 9.79, 3.86], [3.59, 7.28, 3.88], [-0.73, 9.79, 3.86], [5.05, 4.8, 3.88], [6.5, 2.29, 3.87], [2.17, 4.78, 3.88], [-3.62, 9.79, 3.87], [-2.17, 7.28, 3.86], [5.04, 9.78, 3.87], [-0.72, 4.78, 3.87], [0.73, 2.27, 3.86], [7.95, 4.8, 3.86], [5.08, 8.1, 6.25], [6.5, 5.61, 6.26], [2.18, 8.1, 6.23], [7.95, 3.1, 6.2], [3.64, 10.61, 6.2], [5.06, 3.1, 6.25], [-0.72, 8.1, 6.23], [0.73, 5.62, 6.25], [-3.61, 8.11, 6.24], [2.19, 3.12, 6.25], [-2.15, 10.61, 6.24], [-0.69, 3.12, 6.2], [-3.69, 6.41, 8.72], [-2.15, 3.92, 8.53], [5.09, 6.41, 8.7], [-0.63, 1.44, 8.54], [-5.0, 8.9, 8.71], [7.98, 1.38, 8.55], [2.2, 6.46, 8.65], [3.68, 3.98, 8.72], [-0.76, 6.44, 8.66], [5.09, 1.4, 8.65], [0.75, 8.89, 8.66], [2.24, 1.48, 8.66], [-0.85, 4.78, 10.95], [0.79, 2.44, 11.01], [-3.51, 4.66, 10.94], [-3.56, 9.86, 10.99], [-2.47, 7.31, 10.98], [-6.3, 9.84, 10.92], [6.61, 2.12, 10.94], [2.34, 4.87, 11.03], [2.32, 9.68, 10.99], [3.79, 7.32, 10.93], [-0.67, 9.65, 10.97]], "top_of_the_easiest_route_A": [[-5.18, 3.93, 23.54], [-7.92, 8.92, 23.54], [0.69, 4.05, 23.54], [-2.21, 8.97, 23.66], [-7.99, 12.31, 20.99], [-5.74, 10.02, 20.95], [0.93, 3.04, 20.95], [-3.55, 7.73, 20.94], [-2.61, 10.75, 20.94], [4.05, 3.82, 20.98], [-1.35, 5.39, 20.95], [-0.47, 8.43, 20.94], [0.47, 11.5, 20.95], [-4.42, 4.65, 20.95], [1.76, 6.13, 20.98], [2.64, 9.21, 20.95], [-6.66, 6.95, 20.98], [-0.91, 3.6, 21.64], [-4.39, 11.3, 21.52], [2.26, 4.31, 21.63], [-2.21, 8.97, 21.46], [-1.26, 12.03, 21.52], [-6.19, 5.16, 21.63], [-0.03, 6.62, 21.52], [0.9, 9.69, 21.52], [-9.76, 12.78, 21.64], [-3.14, 5.92, 21.52], [3.08, 7.43, 21.63], [-7.51, 10.53, 21.64], [-5.33, 8.26, 21.52], [-3.39, 6.32, 23.55], [-2.06, 3.92, 23.54], [-6.55, 6.26, 23.64], [-6.66, 11.36, 23.54], [-5.06, 8.69, 23.52], [-9.47, 11.63, 23.54], [2.31, 6.57, 23.64], [3.39, 4.07, 23.64], [-0.54, 6.64, 23.52], [-1.02, 11.58, 23.52], [0.68, 9.27, 23.55], [-3.91, 11.32, 23.55], [-2.18, 8.98, 1.5], [0.75, 3.89, 1.47], [3.5, 8.99, 1.47], [6.53, 4.06, 1.47], [0.72, 7.32, 3.83], [3.63, 2.31, 3.84], [6.52, 7.35, 3.83], [9.4, 2.32, 3.82], [3.66, 5.67, 6.28], [0.75, 10.65, 6.23], [-2.14, 5.69, 6.23], [-5.01, 10.69, 6.25], [6.59, 4.0, 8.54], [3.71, 9.02, 8.58], [0.78, 4.06, 8.61], [-2.09, 9.06, 8.61], [-2.25, 2.37, 10.74], [-5.05, 7.46, 11.04], [3.79, 2.24, 11.15], [0.76, 7.22, 11.02], [-3.48, 7.64, 13.42], [-1.29, 5.32, 13.44], [-0.45, 8.5, 13.43], [0.86, 3.01, 13.47], [1.79, 6.12, 13.47], [2.62, 9.25, 13.46], [-2.76, 10.7, 13.44], [3.95, 3.87, 13.4], [4.84, 6.9, 13.42], [-5.84, 9.96, 13.45], [0.36, 11.54, 13.37], [-4.46, 4.58, 13.44], [-2.24, 2.27, 13.41], [-2.22, 8.95, 14.07], [0.01, 6.67, 14.02], [0.86, 9.76, 14.08], [2.19, 4.33, 14.09], [3.09, 7.43, 14.08], [-7.58, 10.48, 14.11], [4.35, 2.03, 13.98], [5.3, 5.12, 14.04], [-5.32, 8.15, 13.99], [-4.5, 11.22, 14.09], [7.51, 2.78, 14.05], [-3.08, 5.85, 14.04], [-0.89, 3.55, 14.11], [-3.11, 5.86, 15.95], [-0.9, 3.57, 15.98], [0.01, 6.67, 15.95], [-4.48, 11.26, 15.97], [2.2, 4.34, 15.98], [3.11, 7.42, 15.97], [-2.23, 8.96, 15.96], [-1.38, 12.04, 15.92], [5.31, 5.11, 15.94], [-5.33, 8.17, 15.93], [0.88, 9.75, 15.96], [-4.03, 2.78, 15.94], [-7.56, 10.5, 15.97], [-1.78, 7.16, 16.54], [0.43, 4.87, 16.57], [1.34, 7.94, 16.56], [2.64, 2.54, 16.56], [3.54, 5.62, 16.58], [-7.1, 8.69, 16.56], [-0.91, 10.26, 16.54], [5.75, 3.3, 16.54], [-4.89, 6.38, 16.54], [-4.01, 9.46, 16.55], [2.22, 11.01, 16.58], [-2.69, 4.07, 16.56], [-6.24, 11.78, 16.58], [-2.68, 4.08, 18.45], [-6.23, 11.79, 18.47], [0.43, 4.87, 18.46], [-4.0, 9.48, 18.44], [2.67, 2.55, 18.46], [3.56, 5.63, 18.47], [-1.78, 7.16, 18.44], [-0.89, 10.25, 18.44], [5.77, 3.3, 18.45], [-4.89, 6.4, 18.45], [1.34, 7.94, 18.46], [2.23, 11.02, 18.46], [-7.09, 8.71, 18.46], [-1.36, 5.36, 19.05], [0.88, 3.08, 19.07], [1.78, 6.14, 19.08], [-2.66, 10.77, 19.04], [4.01, 3.84, 19.08], [-6.67, 6.91, 19.08], [-0.44, 8.44, 19.03], [0.46, 11.52, 19.05], [-4.46, 4.58, 19.06], [-3.56, 7.68, 19.03], [2.69, 9.22, 19.06], [-8.0, 12.3, 19.09], [-5.77, 10.01, 19.06], [5.06, 1.5, 1.46], [0.65, 8.99, 1.46], [2.17, 1.43, 1.46], [2.13, 6.43, 1.53], [3.65, 3.98, 1.53], [-0.73, 6.45, 1.45], [-0.72, 1.43, 1.52], [-5.1, 8.99, 1.46], [7.88, 1.48, 1.52], [-3.6, 6.52, 1.46], [-2.15, 4.02, 1.52], [5.01, 6.53, 1.52], [2.16, 9.83, 3.86], [3.61, 7.32, 3.88], [-0.71, 9.83, 3.86], [5.06, 4.84, 3.87], [6.51, 2.33, 3.86], [2.19, 4.81, 3.88], [-3.61, 9.84, 3.86], [-2.15, 7.33, 3.86], [5.06, 9.82, 3.87], [-0.7, 4.82, 3.86], [0.74, 2.31, 3.86], [7.97, 4.84, 3.84], [5.1, 8.17, 6.24], [6.53, 5.68, 6.21], [2.21, 8.15, 6.22], [7.98, 3.16, 6.18], [3.65, 10.67, 6.2], [5.09, 3.16, 6.24], [-0.69, 8.17, 6.23], [0.76, 5.67, 6.24], [-3.57, 8.2, 6.23], [2.22, 3.17, 6.25], [-2.12, 10.69, 6.25], [-0.67, 3.18, 6.2], [-3.61, 6.58, 8.59], [-2.13, 4.03, 8.5], [5.11, 6.5, 8.66], [-0.66, 1.54, 8.55], [-4.99, 9.07, 8.64], [7.97, 1.47, 8.51], [2.24, 6.49, 8.65], [3.72, 3.99, 8.69], [-0.7, 6.52, 8.63], [5.16, 1.53, 8.65], [0.8, 8.96, 8.65], [2.23, 1.55, 8.68], [-0.78, 4.83, 10.96], [0.7, 2.47, 11.02], [-3.44, 4.99, 10.84], [-3.54, 9.93, 10.99], [-2.19, 7.4, 10.98], [-6.38, 10.02, 10.94], [6.04, 3.69, 11.23], [2.33, 4.81, 11.09], [2.35, 9.7, 11.01], [3.7, 7.3, 10.98], [-0.48, 9.8, 11.04]]}, "run_times": ["search for forms and paths on the learned potential PET-MAD (199 atoms): 5,357 s on 16 vCPUs (AMD EPYC).", "r²SCAN relaxations of forms, paths and saddles in the DFT code, 17 runs (107 to 199 atoms): 108 to 942 s each on 8 vCPUs (AMD EPYC, AMD EPYC 9755, Intel Xeon).", "search for forms and paths on the learned potential PET-MAD, 7 runs (107 to 199 atoms): 2 to 563 s each on 8 vCPUs (AMD EPYC, Intel Xeon).", "r²SCAN single point, with a search for lower electronic states, in the DFT code, 11 runs (199 atoms): 384 to 1,635 s each on 16 vCPUs (AMD EPYC, Intel Xeon).", "PBEsol stresses of the perfect crystal, for its lattice, in the DFT code (4 atoms): 5 s on 16 vCPUs (AMD EPYC).", "PBEsol single point, with a search for lower electronic states, in the DFT code, 2 runs (199 atoms): 213 to 446 s each on 16 vCPUs (AMD EPYC 9755, Intel Xeon).", "RPBE stresses of the perfect crystal, for its lattice, in the DFT code (4 atoms): 5 s on 16 vCPUs (AMD EPYC).", "RPBE single point, with a search for lower electronic states, in the DFT code, 2 runs (199 atoms): 261 to 266 s each on 16 vCPUs (Intel Xeon).", "r²SCAN single point, with a search for lower electronic states, in the DFT code (200 atoms): 32 s on one H200.", "PBEsol single point, with a search for lower electronic states, in the DFT code (200 atoms): 20 s on one H200.", "RPBE single point, with a search for lower electronic states, in the DFT code (200 atoms): 20 s on one H200.", "r²SCAN single point, with a search for lower electronic states, in the DFT code, 9 runs (107 to 108 atoms): 178 to 468 s each on 8 vCPUs (AMD EPYC, Intel Xeon).", "PBEsol single point, with a search for lower electronic states, in the DFT code, 3 runs (107 to 108 atoms): 119 to 159 s each on 8 vCPUs (AMD EPYC, Intel Xeon).", "RPBE single point, with a search for lower electronic states, in the DFT code, 3 runs (107 to 108 atoms): 113 to 239 s each on 8 vCPUs (AMD EPYC, Intel Xeon)."]}